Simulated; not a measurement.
{"material": "Fm-3m ScS(100) on R-3 ZnGeO₃(0001)", "family": "metals on semiconductors and insulators", "design": {"substrate": "ZnGeO3", "film": "ScS", "fit": 1}, "method": "One abrupt interface between two stoichiometric slabs in vacuum, at 0 K, with the film strained to the substrate. Indices are on the axes of each space group's standard setting. Each crystal was relaxed beforehand in r²SCAN+rVV10 in VASP. The learned potential PET-MAD ranked its faces and endings, and with D3 chose the arrangement, and but for magnetic metals and some other magnets set the film's thinning and inner displacements and each slab's far face, which DFT holds as they are. r²SCAN+rVV10 in our DFT code (PAW, 480 eV, dipole correction) relaxed up to 6 Å on each side of the interface, and the same atoms of each slab alone, for up to three pairs of endings. The values are those of the pair with the highest work of separation less the cost of its two cuts, which is the potential's less what the bare slabs gain in DFT. Band edges are those of the unstrained bulk crystals in HSE06, plus any spin–orbit shift from r²SCAN in VASP, lined up by the atoms' potentials in each slab's middle, and followed to the interface along any field there.", "check_against_measurements": {"summary": "The barriers were compared with published measurements on 249 pairs, whatever face was measured and with a pair's two barriers related by its measured gap, and were 0.45 eV off for electrons and 0.53 for holes (root mean square), with the largest misses on wide gaps. Their differences between two substrates under one metal beat predicting none, though for electrons only narrowly without the gaps of over 5 eV, but those between two metals on one substrate didn't: they were 0.44 eV off against 0.38, though 70% of those measured at 0.2 eV or more had the right sign. The works were compared with those of 62 pairs, mostly from liquid drops on ceramics or glass and then raised by 28% (the median by which the solid metals' calculated surface energies exceed their liquids' measured surface tensions), and were 0.76 J/m² too high on average, most of all on nitrides, SiC and diamond, and their differences were worse than predicting none (1.04 against 0.54 J/m²). The dipole is unchecked. Where two metals' barriers were calculated to differ by 0.65 eV or more, the measured difference was typically a third of that, so a ranking of metals is the calculation's, and may not hold in real contacts. The 25 electron barriers that were calculated at 0.6 eV or less, with 1.5 eV or more for holes, were 0.5 eV too low on average. About a fifth of the library was added after this comparison: most of its magnets, ordered alloys and semimetals, every crystal of over 24 atoms, and those with Pr, Nd or a noble gas. Eleven electron barriers with those metals, seven of them Cr's, were then 0.77 eV off, or 0.43 without Cr on BN, which was 2.2 eV too low. Three more were stopped unfinished.", "properties": {"electron barrier": {"bar": "missed, with an error in a change of substrate of 0.63 eV, against a bar of 0.40 and 1.31 for predicting no change", "least_change_taken_as_resolved": "0.65 eV"}, "hole barrier": {"bar": "missed, with an error in a change of substrate of 0.80 eV, against a bar of 0.40 and 1.71 for predicting no change", "least_change_taken_as_resolved": "0.8 eV"}}, "failed": {"a barrier's change between two metals on one substrate": "an error of 0.44 eV, against a bar of 0.40 and 0.38 for predicting no change", "work of separation": "an error in a change of 1.04 J/m², against a bar of 0.45 and 0.54 for predicting no change"}}, "warnings": ["Nothing tests how far the two crystals would react in time, or whether this interface could be grown. Other faces, endings or oxygen contents can give very different values."], "caution": "Some of these results are doubtful; see the notes after them.", "substrate": {"formula": "ZnGeO3", "space_group": "R-3", "lattice_lengths_A": [4.965, 4.965, 13.788], "face": "(0001)", "cells_in_the_ending": 1, "outer_planes_before_relaxing": "Zn, O₃ at 0.8 Å, Ge₂ at 1.8 Å, O₃ at 2.9 Å", "on_the_relaxed_bare_face": "each element's outermost atom lies at a depth of 0.0 Å for Zn, 0.3 Å for O and 1.2 Å for Ge", "hse06_gap_eV": 4.46, "r2scan_rvv10_gap_without_spin_orbit_coupling_eV": 3.2, "spin_orbit_coupling_included": true, "bare_ionisation_energy_eV": 7.7, "bare_electron_affinity_eV": 3.24}, "film": {"formula": "ScS", "space_group": "Fm-3m", "lattice_lengths_A": [5.205, 5.205, 5.205], "face": "(100)", "cells_in_the_ending": 1, "outer_planes_before_relaxing": "ScS, ScS at 2.6 Å", "on_the_relaxed_bare_face": "each element's outermost atom lies at a depth of 0.0 Å for S and 0.4 Å for Sc", "note": "The lattice lengths are the unstrained crystal's, and the bare levels the strained film's.", "bare_work_function_eV": 2.81}, "fit": "5 cells of ScS(100) on 3 of ZnGeO₃(0001), with [001] along [1-210], in 64.1 Å² and 170 atoms; the film is strained by −0.9% and −4.6% in the plane and +0.9% along its normal", "values": {"electron_barrier_eV": 0.15, "hole_barrier_eV": 4.31, "work_of_separation_J_per_m2": 0.89, "shortest_distance_across_A": 2.15, "interface_dipole_eV": -0.58}, "standard_errors": {"electron_barrier_eV": 0.2, "hole_barrier_eV": 0.2, "interface_dipole_eV": 0.2}, "definitions": {"electron_barrier_eV": "The substrate's conduction edge less the Fermi level.", "hole_barrier_eV": "The Fermi level less the substrate's valence edge.", "work_of_separation_J_per_m2": "The energy to part the interface into two relaxed slabs, with the film still strained.", "shortest_distance_across_A": "The shortest distance between an atom of the substrate and one of the film.", "interface_dipole_eV": "How far joining raises the film's levels against the substrate's, from where a common vacuum level puts them.", "standard_errors": "Rough allowances for tied endings, a field in a slab, charge in r²SCAN's bands or a semimetal's gap on the k-mesh. They aren't statistical, and leave out the method's own error."}, "search": ["the learned potential PET-MAD, with D3's dispersion, relaxed 32 placings, and has a work of separation of 0.94 J/m² for this one", "ZnGeO₃ ends, before relaxing and in one cell of its face, in Zn, O₃ at 0.8 Å, Ge₂ at 1.8 Å, O₃ at 2.9 Å", "ScS ends, before relaxing and in one cell of its face, in ScS, ScS at 2.6 Å"], "other_endings": [], "bonding": "shortest distance across 2.15 Å (Sc–O, the film's atom first); contacts within 1.17 times their covalent radii and 0.7 Å of both atoms' shortest: Sc–O 4.7 per nm² at 2.15–2.23 Å, S–Zn 1.6 per nm² at 2.40 Å, Sc–Zn 3.1 per nm² at 2.68–3.00 Å", "structure": {"cell_A": [[4.965, 0.0, 0.0], [-2.483, 12.901, 0.0], [0.0, 0.0, 43.2]], "symbols": "Zn O O O Ge Ge O O O Zn Zn O O O Ge Ge O O O Zn Zn O O O Ge Ge O O O Zn Zn O O O Ge Ge O O O Zn Zn O O O Ge Ge O O O Zn Zn O O O Ge Ge O O O Zn Zn O O O Ge Ge O O O Zn Zn O O O Ge Ge O O O Zn Zn O O O Ge Ge O O O Zn Zn O O O Ge Ge O O O Zn Zn O O O Ge Ge O O O Zn Zn O O O Ge Ge O O O Zn Sc S Sc S Sc S Sc S Sc S Sc S Sc S Sc S Sc S Sc S Sc S Sc S Sc S Sc S Sc S Sc S Sc S Sc S Sc S Sc S Sc S Sc S Sc S Sc S Sc S", "substrate_atoms": 120, "positions_from_the_learned_potential_A": [[2.48, 4.3, 6.76], [1.58, 2.68, 7.04], [4.01, 1.6, 7.04], [1.86, 0.02, 7.04], [-0.0, 2.87, 8.0], [2.48, 1.43, 8.15], [0.87, 1.6, 9.15], [3.43, 2.75, 9.15], [0.67, 4.25, 9.15], [2.48, 4.3, 9.97], [0.0, 2.87, 10.86], [4.11, 1.25, 11.65], [1.51, 0.12, 11.65], [1.83, 2.93, 11.65], [2.48, 1.43, 12.56], [2.48, 4.3, 12.86], [3.34, 0.19, 13.76], [0.97, 1.31, 13.76], [3.13, 2.8, 13.76], [-0.0, 2.87, 14.54], [2.48, 1.43, 15.47], [4.11, 4.11, 16.25], [1.51, 2.99, 16.25], [4.32, 1.5, 16.25], [0.0, 0.0, 17.15], [-0.0, 2.87, 17.45], [3.34, 3.05, 18.36], [0.97, 4.18, 18.36], [0.65, 1.37, 18.36], [2.48, 1.41, 19.03], [2.51, 4.24, 19.98], [1.58, 2.79, 20.96], [3.97, 1.6, 20.85], [1.79, 0.05, 20.79], [-0.04, 2.82, 21.92], [2.43, 1.42, 21.95], [0.87, 1.57, 22.92], [3.39, 2.61, 23.09], [0.58, 4.34, 23.23], [4.88, 0.0, 23.48], [0.0, 8.6, 6.76], [-0.91, 6.98, 7.04], [1.53, 5.9, 7.04], [-0.62, 4.32, 7.04], [2.48, 7.17, 8.0], [-0.0, 5.73, 8.15], [3.35, 5.9, 9.15], [0.95, 7.05, 9.15], [3.15, 8.55, 9.15], [0.0, 8.6, 9.97], [2.48, 7.17, 10.86], [1.62, 5.55, 11.65], [3.99, 4.42, 11.65], [-0.65, 7.23, 11.65], [0.0, 5.73, 12.56], [-0.0, 8.6, 12.86], [0.86, 4.49, 13.76], [3.46, 5.61, 13.76], [0.65, 7.1, 13.76], [2.48, 7.17, 14.54], [0.0, 5.73, 15.47], [1.62, 8.41, 16.25], [-0.97, 7.29, 16.25], [1.83, 5.8, 16.25], [2.48, 4.3, 17.15], [2.48, 7.17, 17.45], [0.86, 7.35, 18.36], [-1.51, 8.48, 18.36], [3.13, 5.67, 18.36], [0.01, 5.74, 19.03], [0.0, 8.63, 19.98], [-0.81, 6.97, 20.87], [1.55, 5.79, 20.89], [-0.7, 4.33, 21.05], [2.51, 7.16, 21.68], [0.04, 5.72, 22.05], [3.38, 5.99, 23.03], [1.06, 7.03, 22.96], [3.12, 8.51, 22.98], [2.51, 4.26, 23.38], [-2.48, 12.9, 6.76], [1.58, 11.28, 7.04], [-0.95, 10.2, 7.04], [1.86, 8.63, 7.04], [-0.0, 11.47, 8.0], [2.48, 10.03, 8.15], [0.87, 10.2, 9.15], [-1.53, 11.35, 9.15], [0.67, 12.85, 9.15], [-2.48, 12.9, 9.97], [0.0, 11.47, 10.86], [-0.86, 9.85, 11.65], [1.51, 8.72, 11.65], [1.83, 11.53, 11.65], [2.48, 10.03, 12.56], [2.48, 12.9, 12.86], [-1.62, 8.79, 13.76], [0.97, 9.91, 13.76], [-1.83, 11.4, 13.76], [0.0, 11.47, 14.54], [2.48, 10.03, 15.47], [-0.86, 12.71, 16.25], [1.51, 11.59, 16.25], [-0.65, 10.1, 16.25], [0.0, 8.6, 17.15], [-0.0, 11.47, 17.45], [-1.62, 11.65, 18.36], [0.97, 12.78, 18.36], [0.65, 9.97, 18.36], [2.48, 10.05, 19.04], [4.92, 0.01, 20.02], [1.58, 11.27, 20.85], [-0.96, 10.12, 20.91], [1.83, 8.64, 20.85], [-0.03, 11.48, 21.82], [2.46, 10.06, 22.0], [0.9, 10.22, 23.01], [-1.57, 11.33, 22.97], [0.6, 12.87, 22.87], [0.03, 8.6, 23.44], [0.47, 9.75, 36.07], [2.96, 9.75, 36.44], [2.96, 9.74, 33.72], [0.47, 9.74, 33.6], [0.48, 9.75, 31.05], [2.96, 9.75, 31.05], [2.98, 9.75, 28.44], [0.49, 9.74, 28.51], [0.52, 9.85, 26.04], [2.98, 9.66, 25.82], [2.96, 2.01, 36.07], [0.47, 2.01, 36.44], [0.48, 2.0, 33.72], [2.96, 2.0, 33.6], [2.96, 2.01, 31.05], [0.48, 2.01, 31.05], [0.5, 2.0, 28.4], [2.98, 2.02, 28.43], [3.01, 2.02, 25.88], [0.52, 1.96, 25.79], [-2.01, 12.33, 36.07], [0.47, 12.33, 36.44], [0.48, 12.32, 33.72], [-2.01, 12.32, 33.6], [-2.01, 12.33, 31.05], [0.48, 12.33, 31.05], [0.52, 12.33, 28.41], [-1.97, 12.33, 28.55], [-1.91, 12.25, 26.12], [0.57, 12.35, 25.78], [2.96, 7.17, 36.07], [0.47, 7.17, 36.44], [0.48, 7.16, 33.72], [2.96, 7.16, 33.6], [2.96, 7.17, 31.05], [0.48, 7.17, 31.05], [0.44, 7.18, 28.42], [2.92, 7.16, 28.41], [2.64, 7.25, 24.71], [0.28, 7.2, 25.76], [0.47, 4.59, 36.07], [2.96, 4.59, 36.44], [2.96, 4.58, 33.72], [0.47, 4.58, 33.6], [0.48, 4.59, 31.05], [2.96, 4.59, 31.05], [2.94, 4.58, 28.46], [0.45, 4.6, 28.36], [0.41, 4.51, 25.72], [2.89, 4.69, 25.78]], "relaxed_positions_A": [[2.48, 4.3, 6.76], [1.58, 2.68, 7.04], [4.01, 1.6, 7.04], [1.86, 0.02, 7.04], [-0.0, 2.87, 8.0], [2.48, 1.43, 8.15], [0.87, 1.6, 9.15], [3.43, 2.75, 9.15], [0.67, 4.25, 9.15], [2.48, 4.3, 9.97], [0.0, 2.87, 10.86], [4.11, 1.25, 11.65], [1.51, 0.12, 11.65], [1.83, 2.93, 11.65], [2.48, 1.43, 12.56], [2.48, 4.3, 12.86], [3.34, 0.19, 13.76], [0.97, 1.31, 13.76], [3.13, 2.8, 13.76], [0.0, 2.87, 14.54], [2.48, 1.43, 15.47], [4.11, 4.11, 16.25], [1.51, 2.99, 16.25], [4.32, 1.5, 16.25], [0.0, 0.0, 17.15], [0.0, 2.87, 17.45], [3.34, 3.05, 18.36], [0.97, 4.18, 18.36], [0.65, 1.37, 18.36], [2.49, 1.43, 19.12], [2.53, 4.32, 20.06], [1.62, 2.8, 20.88], [4.03, 1.67, 20.85], [1.85, 0.14, 20.82], [0.03, 2.93, 21.89], [2.51, 1.52, 21.99], [0.93, 1.68, 22.95], [3.46, 2.77, 22.99], [0.65, 4.37, 23.08], [4.97, 0.12, 23.56], [0.0, 8.6, 6.76], [-0.91, 6.98, 7.04], [1.53, 5.9, 7.04], [-0.62, 4.32, 7.04], [2.48, 7.17, 8.0], [-0.0, 5.73, 8.15], [3.35, 5.9, 9.15], [0.95, 7.05, 9.15], [3.15, 8.55, 9.15], [0.0, 8.6, 9.97], [2.48, 7.17, 10.86], [1.62, 5.55, 11.65], [3.99, 4.42, 11.65], [-0.65, 7.23, 11.65], [0.0, 5.73, 12.56], [0.0, 8.6, 12.86], [0.86, 4.49, 13.76], [3.46, 5.61, 13.76], [0.65, 7.1, 13.76], [2.48, 7.17, 14.54], [0.0, 5.73, 15.47], [1.62, 8.41, 16.25], [-0.97, 7.29, 16.25], [1.83, 5.8, 16.25], [2.48, 4.3, 17.15], [2.48, 7.17, 17.45], [0.86, 7.35, 18.36], [-1.51, 8.48, 18.36], [3.13, 5.67, 18.36], [0.02, 5.74, 19.13], [0.0, 8.7, 20.06], [-0.82, 7.04, 20.88], [1.55, 5.89, 20.86], [-0.64, 4.44, 20.95], [2.5, 7.25, 21.67], [0.04, 5.81, 22.08], [3.38, 6.04, 23.07], [1.03, 7.14, 22.93], [3.12, 8.62, 22.93], [2.53, 4.32, 23.58], [-2.48, 12.9, 6.76], [1.58, 11.28, 7.04], [-0.95, 10.2, 7.04], [1.86, 8.63, 7.04], [-0.0, 11.47, 8.0], [2.48, 10.03, 8.15], [0.87, 10.2, 9.15], [-1.53, 11.35, 9.15], [0.67, 12.85, 9.15], [-2.48, 12.9, 9.97], [0.0, 11.47, 10.86], [-0.86, 9.85, 11.65], [1.51, 8.72, 11.65], [1.83, 11.53, 11.65], [2.48, 10.03, 12.56], [2.48, 12.9, 12.86], [-1.62, 8.79, 13.76], [0.97, 9.91, 13.76], [-1.83, 11.4, 13.76], [0.0, 11.47, 14.54], [2.48, 10.03, 15.47], [-0.86, 12.71, 16.25], [1.51, 11.59, 16.25], [-0.65, 10.1, 16.25], [0.0, 8.6, 17.15], [0.0, 11.47, 17.45], [-1.62, 11.65, 18.36], [0.97, 12.78, 18.36], [0.65, 9.97, 18.36], [2.49, 10.06, 19.11], [4.97, 0.09, 20.09], [1.61, 11.38, 20.8], [-0.96, 10.24, 20.85], [1.86, 8.73, 20.78], [0.01, 11.56, 21.84], [2.49, 10.15, 21.98], [0.9, 10.29, 22.86], [-1.54, 11.42, 22.95], [0.67, 12.97, 22.93], [0.03, 8.83, 23.76], [0.31, 9.3, 36.42], [2.8, 9.3, 36.79], [2.8, 9.29, 34.07], [0.32, 9.29, 33.95], [0.32, 9.3, 31.4], [2.8, 9.3, 31.4], [2.79, 9.27, 28.79], [0.31, 9.29, 28.88], [0.28, 9.25, 26.4], [2.77, 9.3, 26.21], [2.8, 1.56, 36.42], [0.31, 1.56, 36.79], [0.32, 1.55, 34.07], [2.8, 1.55, 33.95], [2.8, 1.56, 31.4], [0.32, 1.56, 31.4], [0.32, 1.56, 28.63], [2.8, 1.57, 28.78], [2.8, 1.47, 26.24], [0.32, 1.53, 25.96], [-2.17, 11.88, 36.42], [0.31, 11.88, 36.79], [0.32, 11.88, 34.07], [-2.17, 11.87, 33.95], [-2.17, 11.88, 31.4], [0.32, 11.88, 31.4], [0.32, 11.88, 28.73], [-2.17, 11.88, 28.82], [-2.16, 11.88, 26.32], [0.32, 11.81, 26.07], [2.8, 6.72, 36.42], [0.31, 6.72, 36.79], [0.32, 6.71, 34.07], [2.8, 6.71, 33.95], [2.8, 6.72, 31.4], [0.32, 6.72, 31.4], [0.33, 6.7, 28.68], [2.81, 6.71, 28.78], [2.46, 7.4, 24.58], [0.32, 6.67, 26.1], [0.31, 4.14, 36.42], [2.8, 4.14, 36.79], [2.8, 4.13, 34.07], [0.32, 4.13, 33.95], [0.32, 4.14, 31.4], [2.8, 4.14, 31.4], [2.8, 4.18, 28.66], [0.32, 4.13, 28.78], [0.32, 4.11, 26.23], [2.8, 4.13, 25.96]], "largest_force_eV_per_A": 0.039}, "notes_on_the_results": {"known_limit": "Against measurements of liquid metals on crystals with a gap, this method's works of separation did worse than predicting no change. They are those of ideal, clean faces, and can be many times the measured ones, above all on diamond, SiC and nitrides. Our DFT code often warns that a k-mesh, which is shifted off Γ, lacks the crystal's symmetry. For 107 bulk crystals with that warning, the HSE06 gaps were within 0.1 eV of VASP's. Its effect on the slabs is untested. ", "warnings": ["The Fermi level has reached r²SCAN's own conduction band, whose carriers hold it back, so the barriers are less sure. The edges are read just behind the relaxed atoms.", "The joined cell has rearranged, moving an atom of Sc in ScS by 1.7 Å, and another search could end elsewhere.", "The crystals have begun to react or mix, and the values include that. These atoms have lost at least half of their shortest bonds to their own crystal, and are bonded to the other: 1 Sc of ScS (from S to O)."]}, "run_times": ["structure search with the learned potential PET-MAD and D3 (170 atoms): 415 s on 16 vCPUs (AMD EPYC).", "r²SCAN+rVV10 potentials and edges of a bulk crystal in our DFT code (10 atoms): 5 s on 16 vCPUs (AMD EPYC).", "HSE06 band edges of a bulk crystal in our DFT code (10 atoms): 26 s on 16 vCPUs (Intel Xeon).", "r²SCAN+rVV10 relaxation of a slab in our DFT code, 3 runs (50 to 170 atoms): 68 to 1,177 s each on 16 vCPUs (Intel Xeon).", "r²SCAN+rVV10 single point of a slab in our DFT code (170 atoms): 307 s on 60 vCPUs (Intel Xeon).", "r²SCAN+rVV10 single point of a slab in our DFT code, 2 runs (50 to 120 atoms): 118 to 269 s each on 16 vCPUs (Intel Xeon)."]}